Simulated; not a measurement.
{"reaction": "Ni(CH2CHCH2)Cp + Si2H6 → Ni(SiH3)Cp + SiH3CH2CHCH2", "what": "Silylation in the gas: CH2CHCH2 on Ni changes places with SiH3 on the Si of Si2H6.", "abbreviations": {"Cp": "cyclopentadienyl, C5H5", "CH2CHCH2": "allyl"}, "about": "One reaction of two uncharged molecules in the gas. The first is a precursor for atomic layer or chemical vapour deposition, a fragment of one or the product of its earlier exchanges, and the other a co-reactant, etchant, by-product or radical that it may meet. Such reactions run where doses overlap, and are only analogues of those on a surface. The reaction was listed by rule, so the same pair may react faster in another way, and its molecules may never have been made. Each is taken as a monomer, though some, such as BH3 and many of Al's, dimerise. Formulas show which atoms are joined, and no multiple bonds.", "method": {"program": "PySCF 2.15.1, in Gaussian basis sets with density fitting. Elements beyond Kr have scalar-relativistic core potentials, and lighter ones no relativity.", "search": "The learned potential OrbMol-v2 searched each molecule's shapes, conformers and spins. It sought the path from random guesses with the bonds half made, and by drawing the free molecules together, and followed each saddle down on both sides. Isomers of one complex are taken to interconvert freely.", "structures": "The lowest few forms of each molecule and the lowest path's saddles were relaxed in ωB97X-D3(BJ), in def2-TZVP with def2-SVP on C and H. So were that path's intermediates, and the reactants' complex and the deepest one where the potential binds them by over 34 kJ/mol, in one whole spin. That functional also gave the harmonic vibrations (by finite differences), the dipoles, the Mayer bond orders and the Hirshfeld charges, whose free atoms are spherical, spin-restricted Hartree–Fock ones.", "energies": "Single points on those structures in def2-TZVPD, with no counterpoise correction. ωB97M-V is the main method, and each molecule has the spin that is lowest in it. Open shells are unrestricted, and so is a singlet saddle, pair's complex or molecule with a partly filled d shell, where ωB97X-D3(BJ) finds that lower. Those states were tested for stability only in that functional, from which the others start. The d⁰ molecules of Cr, Ru and Os were tested too, unless a doubt says otherwise, but are taken as open shells only where all four functionals prefer that by 8 kJ/mol or more, since exact exchange favours it. Other singlet molecules are restricted and untested. r²SCAN has no exact exchange, and usually puts barriers too low. Spin–orbit coupling is left out, but for the levels of free O, OH and halogen atoms, which are from separate first-order PBE0 runs in our DFT code.", "CCSD(T)": "On restricted Hartree–Fock orbitals with a frozen core, in def2-TZVPP, plus MP2's change on going to def2-QZVPP. It isn't extrapolated to a complete basis. Transition metals' outer s and p shells, and the d shells of Ga to Br and In to I, are correlated in these valence bases with no counterpoise correction, which overbinds their saddles and complexes (by up to 26 kJ/mol, or 39%, in a few tests in MP2).", "thermal_terms": "Ideal gases at 1 bar, of rigid rotors with unscaled harmonic vibrations, each in one conformer. The entropy of modes under about 100 cm⁻¹ is damped by Grimme's formula. All the methods share these terms.", "rates": "Transition-state theory from the free reactants over each saddle, with Eckart's tunnelling. That is in series with their meeting, as hard spheres 5 Å across, and with the products' parting, by detailed balance with such a meeting (or for a single product, with its falling apart at kT/h). They're forward rates, in the limit of high pressure, with any complex in a steady state. An error of 10 kJ/mol changes one eightfold at 300 °C. The shared entropies' error can be tenfold too, and isn't in the spread."}, "known_errors": ["Against measurements on small molecules, ωB97M-V missed three of our five marks. Its reaction enthalpies are off by 7 kJ/mol on average (8%) in 27 cases with no transition metal, which passed, and by 20 (24%) in 14 with one, which missed. Its 16 rates of abstraction are off threefold on average, which passed. Its 12 other rates are off twentyfold, and their changes between like cases by 106%, which missed. The worst are its only two of transition metals: Ti(NMe2)4 with NH3 is ten million times too slow, for no known reason, and Fe(CO)4 with H2, which changes spin, 20,000 times too fast. Its 20 activation energies are off by 7 kJ/mol (42%), which missed. In that order CCSD(T), which lacks that Ti case, is off by 6%, 16%, elevenfold, eightfold and 21%. Four more cases have no calculated rate. Nearly all the rates are of silanes and germanes, and none is of Mo, W, Ru, Rh or Ir, nor of an exchange between centres, a silylation, an addition to an oxo or a transfer of O.", "In 47 random cases with a rate, most of them small, a separate search from other random starts gave one over ten times higher in 1 (2%), by 300,000 times, and over ten times lower in 2.", "DFT refines only the potential's lowest saddle for a stage, unless that fails. "], "molecules": {"Ni(CH2CHCH2)Cp": {"spin": "singlet", "reacting_bonds": ["Ni–C 1.94 Å, order 0.55; summed over that group's 3 donor atoms, 1.96"], "charges_e": ["Ni +0.10"], "dipole_D": 0.98, "symmetry_number": 1}, "Si2H6": {"spin": "singlet", "reacting_bonds": ["Si–Si 2.33 Å, order 0.95"], "charges_e": ["Si +0.20"], "dipole_D": 0.0, "symmetry_number": 6}, "Ni(SiH3)Cp": {"spin": "triplet", "other_spins_over_it_kJ_mol": {"singlet, as one determinant that mixes spins (⟨S²⟩ is 0.76 in ωB97M-V), so the pure spin's gap can be twice this": {"ωB97M-V": 35.0, "PW6B95-D3(BJ)": 33.7, "PBE0-D3(BJ)": 35.3, "r²SCAN-D4": 23.4}}, "reacting_bonds": ["Ni–Si 2.32 Å, order 0.95"], "charges_e": ["Ni +0.20"], "dipole_D": 3.24, "symmetry_number": 1}, "SiH3CH2CHCH2": {"spin": "singlet", "reacting_bonds": ["Si–C 1.88 Å, order 1.03"], "charges_e": ["Si +0.31"], "dipole_D": 0.57, "symmetry_number": 1}}, "reaction_enthalpy_at_298_K_kJ_mol": {"ωB97M-V": 59.7, "PW6B95-D3(BJ)": 66.9, "PBE0-D3(BJ)": 64.4, "r²SCAN-D4": 104.4, "CCSD(T)": 134.6, "range": "74.9 kJ/mol, 87% of their mean size", "signs": "agree"}, "of_which_zero_point_kJ_mol": -2.3, "reaction_entropy_at_298_K_J_mol_K": 62.9, "ωB97M-V_reaction_free_energy_at_1_bar_kJ_mol": {"100 °C": 36.8, "200 °C": 31.5, "300 °C": 26.4, "400 °C": 21.4}, "paths": [{"whole_spin": "singlet", "tries": 280, "path": "The lowest found. A lower one may exist.", "stages": [{"saddle_between": "the reactants' complex and the products' complex, by descents on the potential, whose saddle is like this one", "imaginary_mode_cm-1": "158i", "enthalpy_over_the_free_reactants_at_298_K_kJ_mol": {"ωB97M-V": 46.9, "PW6B95-D3(BJ)": 52.5, "PBE0-D3(BJ)": 51.3, "r²SCAN-D4": 52.3, "range": "5.6 kJ/mol, 11% of their mean size", "signs": "agree"}, "of_which_zero_point_kJ_mol": 7.3, "entropy_at_298_K_J_mol_K": -170.1, "parting": ["Ni–C 2.08 Å, order 0.42", "Si–Si 3.11 Å, order 0.11"], "forming": ["Ni–Si 2.22 Å, order 0.80", "Si–C 2.05 Å, order 0.68"], "other_bonds_between_the_two": ["Ni–Si 2.35 Å, order 0.44", "C–Si 2.86 Å, order 0.15"], "charge_on_the_first_reactants_atoms_e": 0.07, "structure_Å": "Ni 0.00 0.00 0.00; C 1.00 -1.80 0.23; H 1.60 -0.89 0.44; H 0.82 -2.30 1.20; C 1.85 -2.65 -0.67; H 2.27 -2.14 -1.55; C 2.10 -3.95 -0.47; H 2.73 -4.51 -1.16; H 1.68 -4.49 0.38; C 0.38 1.99 0.82; H 1.22 2.62 0.53; C 0.31 1.14 1.92; H 1.10 0.97 2.65; C -0.97 0.47 1.90; H -1.32 -0.25 2.64; C -1.72 0.97 0.82; H -2.73 0.67 0.54; C -0.86 1.83 0.07; H -1.15 2.42 -0.80; Si -0.76 -2.08 -0.77; H -0.92 -3.45 -0.19; H -2.13 -1.50 -0.65; H -0.43 -2.24 -2.20; Si 0.35 0.47 -2.14; H -0.89 0.41 -2.97; H 0.91 1.85 -2.32; H 1.35 -0.44 -2.78"}], "lowest_complexes_found": [{"what": "the products' complex", "enthalpy_over_the_free_reactants_at_298_K_kJ_mol": {"ωB97M-V": -68.5, "PW6B95-D3(BJ)": -57.1, "PBE0-D3(BJ)": -63.5, "r²SCAN-D4": -69.4, "range": "12.3 kJ/mol, 19% of their mean size", "signs": "agree"}, "entropy_at_298_K_J_mol_K": -172.1, "parting": ["Ni–C 1.98 Å, order 0.68; summed over that group's 3 donor atoms, 1.33", "Si–Si 3.86 Å, order 0.00"], "forming": ["Ni–Si 2.20 Å, order 0.84", "Si–C 1.88 Å, order 1.03"], "other_bonds_between_the_two": ["C–Si 2.88 Å, order 0.13"], "charge_on_the_first_reactants_atoms_e": 0.02}]}, {"whole_spin": "triplet", "tries": 296, "path": "The lowest found. A lower one may exist.", "stages": [{"saddle_between": "the reactants' complex and the products' complex, by descents on the potential, whose saddle is like this one", "imaginary_mode_cm-1": "116i", "enthalpy_over_the_free_reactants_at_298_K_kJ_mol": {"ωB97M-V": 87.3, "PW6B95-D3(BJ)": 82.0, "PBE0-D3(BJ)": 76.7, "r²SCAN-D4": 89.3, "range": "12.6 kJ/mol, 15% of their mean size", "signs": "agree"}, "of_which_zero_point_kJ_mol": 6.1, "entropy_at_298_K_J_mol_K": -162.7, "parting": ["Ni–C 2.11 Å, order 0.40; summed over that group's 3 donor atoms, 1.25", "Si–Si 2.85 Å, order 0.29"], "forming": ["Ni–Si 2.36 Å, order 0.65", "Si–C 2.23 Å, order 0.54"], "other_bonds_between_the_two": ["Ni–Si 2.38 Å, order 0.46"], "charge_on_the_first_reactants_atoms_e": 0.2, "spin_on_them": 1.86, "structure_Å": "Ni 0.00 0.00 0.00; C -1.93 -1.36 0.16; H -1.71 -1.96 1.05; H -2.21 -1.91 -0.74; C -2.10 -0.01 0.24; H -2.50 0.52 -0.63; C -1.58 0.80 1.34; H -1.82 0.40 2.34; H -1.80 1.87 1.27; C 1.22 -0.35 -1.87; H 1.49 -1.35 -2.20; C 0.04 0.36 -2.23; H -0.75 -0.01 -2.89; C 0.05 1.61 -1.56; H -0.72 2.39 -1.63; C 1.24 1.68 -0.78; H 1.55 2.52 -0.16; C 1.97 0.47 -0.99; H 2.91 0.21 -0.51; Si 0.93 -1.84 1.14; H 2.31 -1.65 1.66; H 1.03 -2.87 0.07; H 0.15 -2.50 2.23; Si 0.47 0.77 2.20; H 0.25 -0.14 3.36; H 0.11 2.14 2.68; H 1.94 0.90 2.01"}]}], "rates": {"whole_spin": "singlet", "°C": [100, 200, 300, 400], "log10_rate_constant_cm3_per_molecule_and_s": {"ωB97M-V": [-21.9, -20.4, -19.3, -18.6], "PW6B95-D3(BJ)": [-22.7, -21.0, -19.8, -19.0], "PBE0-D3(BJ)": [-22.5, -20.9, -19.7, -18.9], "r²SCAN-D4": [-22.7, -21.0, -19.8, -19.0], "range": [0.8, 0.6, 0.5, 0.4]}, "ωB97M-V_log10_chance_per_collision": [-12.4, -10.9, -10.0, -9.2], "ωB97M-V_limited_at_300_°C_by": "a saddle", "ωB97M-V_tunnelling_factor_at_the_highest_saddle": [1.0, 1.0, 1.0, 1.0]}, "doubts": ["Some of these results are doubtful; see the notes after them."], "notes_on_the_results": {"doubts": ["CCSD(T) is unsure for Ni(CH2CHCH2)Cp, whose T1 diagnostic is 0.048.", "CCSD(T) is unsure for Ni(SiH3)Cp, whose T1 diagnostic is 0.054.", "The rate is the singlet path's, which the products in their lowest spins can reach only by a change of spin. That crossing wasn't calculated, and can make it far slower, unless they can first form in that spin at little cost."]}, "run_times": ["search over shapes, conformers and spins, with the learned potential OrbMol-v2, 4 runs (8 to 19 atoms): 16 to 191 s each on 4 vCPUs (AMD EPYC, Intel Xeon).", "ωB97X-D3(BJ) relaxations and vibrations, and single points in four functionals, in PySCF, 2 runs (15 to 19 atoms): 1,217 to 2,501 s each on 8 vCPUs (AMD EPYC, Intel Xeon).", "ωB97X-D3(BJ) relaxations and vibrations, and single points in four functionals, in PySCF, 2 runs (8 to 12 atoms): 60 to 223 s each on 4 vCPUs (AMD EPYC, Intel Xeon).", "search for a reaction's path, with the learned potential OrbMol-v2, 4 runs (27 atoms): 1,708 to 2,689 s each on 16 vCPUs (AMD EPYC).", "ωB97X-D3(BJ) saddle search and vibrations, and single points in four functionals, in PySCF, 2 runs (27 atoms): 1,859 to 3,790 s each on 16 vCPUs (AMD EPYC, Intel Xeon).", "ωB97X-D3(BJ) relaxation of a complex, its vibrations, and single points in four functionals, in PySCF (27 atoms): 2,828 s on 16 vCPUs (AMD EPYC).", "CCSD(T) in a triple-zeta basis, and MP2 in that and a quadruple-zeta one, in PySCF, 2 runs (15 to 19 atoms): 6,221 to 15,510 s each on 32 vCPUs (AMD EPYC).", "CCSD(T) in a triple-zeta basis, and MP2 in that and a quadruple-zeta one, in PySCF (8 atoms): 59 s on 4 vCPUs (AMD EPYC).", "CCSD(T) in a triple-zeta basis, and MP2 in that and a quadruple-zeta one, in PySCF (12 atoms): 267 s on 8 vCPUs (AMD EPYC)."]}